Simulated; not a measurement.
{"material": "P4₂/nmc ZrO₂(001) on I4₁/a HfGeO₄(001)", "family": "junctions of semiconductors and insulators", "design": {"substrate": "HfGeO4", "film": "ZrO2 P4_2/nmc", "fit": 1}, "method": "One abrupt interface between two stoichiometric slabs in vacuum, at 0 K, with the film strained to the substrate. Indices are on the axes of each space group's standard setting. Each crystal was relaxed beforehand in r²SCAN+rVV10 in VASP. The learned potential PET-MAD ranked its faces and endings, and with D3 chose the arrangement, and but for magnetic metals and some other magnets set the film's thinning and inner displacements and each slab's far face, which DFT holds as they are. r²SCAN+rVV10 in our DFT code (PAW, 480 eV, dipole correction) relaxed up to 6 Å on each side of the interface, and the same atoms of each slab alone, for up to three pairs of endings. The values are those of the pair with the highest work of separation less the cost of its two cuts, which is the potential's less what the bare slabs gain in DFT. Band edges are those of the unstrained bulk crystals in HSE06, plus any spin–orbit shift from r²SCAN in VASP, lined up by the atoms' potentials in each slab's middle, and followed to the interface along any field there.", "check_against_measurements": {"summary": "The valence offsets were compared with published measurements on 103 pairs, whatever face was measured, and the conduction offsets on 40, many of them derived from measured gaps. They were 0.91 and 0.93 eV off (root mean square). Half of the valence offsets were within 0.38 eV, but 19 missed by over 1 eV, and the worst by 3.9 eV. Sorted afterwards, those with a face that is said to be made neutral by a partly filled plane, or with a warning of a field, did no better than predicting no change, and those with a gap of over 6 eV were about 1.2 eV off. The work and the dipole are unchecked. About a fifth of the library was added after this comparison: most of its magnets, ordered alloys and semimetals, every crystal of over 24 atoms, and those with Pr, Nd or a noble gas.", "properties": {"valence offset": {"bar": "missed, with a mean error in a change of 0.92 eV, against a bar of 0.35 and 1.76 for predicting no change", "least_change_taken_as_resolved": "0.95 eV"}, "conduction offset": {"bar": "missed, with a mean error in a change of 0.70 eV, against a bar of 0.35 and 1.42 for predicting no change", "least_change_taken_as_resolved": "0.95 eV"}}}, "known_limit": "Our DFT code often warns that a k-mesh, which is shifted off Γ, lacks the crystal's symmetry. For 107 bulk crystals with that warning, the HSE06 gaps were within 0.1 eV of VASP's. Its effect on the slabs is untested.", "warnings": ["Nothing tests how far the two crystals would react in time, or whether this interface could be grown. Other faces, endings or oxygen contents can give very different values."], "substrate": {"formula": "HfGeO4", "space_group": "I4_1/a", "lattice_lengths_A": [4.846, 4.846, 10.453], "face": "(001)", "cells_in_the_ending": 1, "outer_planes_before_relaxing": "O₂, HfGe at 0.9 Å, O₂ at 1.7 Å, O₂ at 2.6 Å", "on_the_relaxed_bare_face": "each element's outermost atom lies at a depth of 0.0 Å for O, 0.7 Å for Ge and 1.0 Å for Hf", "hse06_gap_eV": 6.24, "r2scan_rvv10_gap_without_spin_orbit_coupling_eV": 5.04, "spin_orbit_coupling_included": true, "bare_ionisation_energy_eV": 8.93, "bare_electron_affinity_eV": 2.69}, "film": {"formula": "ZrO2", "space_group": "P4_2/nmc", "lattice_lengths_A": [3.596, 3.596, 5.201], "face": "(001)", "cells_in_the_ending": 1, "outer_planes_before_relaxing": "O, Zr at 1.0 Å, O at 2.1 Å, O at 2.6 Å", "on_the_relaxed_bare_face": "each element's outermost atom lies at a depth of 0.0 Å for O and 1.0 Å for Zr", "note": "The lattice lengths are the unstrained crystal's, and the bare levels the strained film's.", "hse06_gap_eV": 5.69, "r2scan_rvv10_gap_without_spin_orbit_coupling_eV": 4.58, "spin_orbit_coupling_included": true, "bare_ionisation_energy_eV": 9.04, "bare_electron_affinity_eV": 3.35}, "fit": "2 cells of ZrO₂(001) on 1 of HfGeO₄(001), with [1-10] along [100], in 23.5 Å² and 84 atoms; the film is strained by −4.7% and −4.7% in the plane and +2.6% along its normal", "values": {"valence_offset_eV": 0.22, "conduction_offset_eV": -0.33, "work_of_separation_J_per_m2": 2.92, "shortest_distance_across_A": 2.14, "interface_dipole_eV": 0.33, "alignment": "straddling (type I), with the lower conduction edge in ZrO₂ and the higher valence edge in ZrO₂"}, "standard_errors": {}, "definitions": {"valence_offset_eV": "The film's valence edge less the substrate's.", "conduction_offset_eV": "The film's conduction edge less the substrate's.", "work_of_separation_J_per_m2": "The energy to part the interface into two relaxed slabs, with the film still strained.", "shortest_distance_across_A": "The shortest distance between an atom of the substrate and one of the film.", "interface_dipole_eV": "How far joining raises the film's levels against the substrate's, from where a common vacuum level puts them."}, "search": ["the learned potential PET-MAD, with D3's dispersion, relaxed 32 placings, and has a work of separation of 2.83 J/m² for this one", "HfGeO₄ ends, before relaxing and in one cell of its face, in O₂, HfGe at 0.9 Å, O₂ at 1.7 Å, O₂ at 2.6 Å", "ZrO₂ ends, before relaxing and in one cell of its face, in O, Zr at 1.0 Å, O at 2.1 Å, O at 2.6 Å"], "other_endings": [], "bonding": "shortest distance across 2.14 Å (O–Hf, the film's atom first); contacts within 1.17 times their covalent radii and 0.7 Å of both atoms' shortest: O–Hf 8.5 per nm² at 2.14 Å, Zr–O 17.0 per nm² at 2.34–2.53 Å", "structure": {"cell_A": [[4.846, 0.0, 0.0], [0.0, 4.846, 0.0], [0.0, 0.0, 50.4]], "symbols": "O O Hf Ge O O O O Hf Ge O O O O Hf Ge O O O O Hf Ge O O O O Hf Ge O O O O Hf Ge O O O O Hf Ge O O O Zr O O Zr O O Zr O O Zr O O Zr O O Zr O O Zr O O Zr O O Zr O O Zr O O Zr O O Zr O O Zr O O Zr O", "substrate_atoms": 42, "positions_from_the_learned_potential_A": [[3.8, 3.6, 7.02], [1.05, 1.24, 7.02], [2.42, 2.42, 8.0], [0.0, 4.84, 7.74], [3.6, 0.88, 8.69], [1.24, 3.97, 8.69], [1.32, 1.58, 9.71], [3.52, 3.27, 9.71], [2.42, 4.84, 10.53], [4.85, 2.42, 10.53], [0.84, 3.73, 11.38], [4.0, 1.12, 11.38], [1.58, 1.12, 12.3], [3.26, 3.72, 12.3], [0.0, 0.0, 13.16], [2.42, 2.42, 13.16], [1.12, 3.26, 14.02], [3.72, 1.58, 14.02], [3.72, 4.01, 14.91], [1.12, 0.84, 14.91], [0.0, 2.42, 15.77], [2.42, 0.0, 15.77], [3.26, 1.3, 16.63], [1.58, 3.54, 16.63], [4.01, 3.54, 17.52], [0.84, 1.3, 17.52], [2.42, 2.42, 18.38], [0.0, 0.0, 18.38], [3.55, 0.83, 19.25], [1.3, 4.01, 19.25], [1.29, 1.59, 20.14], [3.55, 3.26, 20.13], [2.42, 4.84, 20.99], [4.84, 2.42, 21.01], [0.85, 3.71, 21.88], [4.0, 1.13, 21.88], [1.56, 1.15, 22.72], [3.29, 3.69, 22.72], [4.84, 4.84, 23.61], [2.42, 2.42, 23.59], [1.31, 3.39, 24.55], [3.53, 1.45, 24.55], [1.21, 3.64, 43.38], [2.42, 0.01, 42.35], [3.63, 3.65, 41.34], [1.2, 3.64, 40.67], [2.41, 2.43, 39.63], [3.63, 3.63, 38.58], [1.2, 3.63, 38.01], [2.41, 0.0, 36.95], [3.62, 3.64, 35.87], [1.2, 3.64, 35.36], [2.41, 2.42, 34.28], [3.62, 3.63, 33.2], [1.2, 3.63, 32.69], [2.41, 0.0, 31.61], [3.62, 3.63, 30.54], [1.2, 3.64, 30.01], [2.41, 2.43, 28.93], [3.64, 3.64, 27.88], [1.24, 3.6, 27.32], [2.42, 4.85, 26.29], [3.86, 3.91, 25.27], [3.63, 1.22, 43.38], [4.84, 2.43, 42.35], [1.2, 1.22, 41.34], [3.63, 1.22, 40.67], [4.83, 0.0, 39.63], [1.2, 1.21, 38.58], [3.62, 1.21, 38.01], [4.83, 2.42, 36.95], [1.2, 1.21, 35.87], [3.62, 1.21, 35.36], [4.83, 0.0, 34.28], [1.2, 1.21, 33.2], [3.62, 1.21, 32.69], [4.83, 2.42, 31.61], [1.21, 1.23, 30.54], [3.63, 1.21, 30.01], [4.84, 0.01, 28.94], [1.2, 1.2, 27.88], [3.6, 1.25, 27.33], [4.84, 2.42, 26.23], [0.98, 0.94, 25.27]], "relaxed_positions_A": [[3.8, 3.6, 7.02], [1.05, 1.24, 7.02], [2.42, 2.42, 8.0], [0.0, 4.84, 7.74], [3.6, 0.88, 8.69], [1.24, 3.97, 8.69], [1.32, 1.58, 9.71], [3.52, 3.27, 9.71], [2.42, 4.84, 10.53], [4.85, 2.42, 10.53], [0.84, 3.73, 11.38], [4.0, 1.12, 11.38], [1.58, 1.12, 12.3], [3.26, 3.72, 12.3], [0.0, 0.0, 13.16], [2.42, 2.42, 13.16], [1.12, 3.26, 14.02], [3.72, 1.58, 14.02], [3.72, 4.01, 14.91], [1.12, 0.84, 14.91], [0.0, 2.42, 15.77], [2.42, 0.0, 15.77], [3.26, 1.3, 16.63], [1.58, 3.54, 16.63], [4.01, 3.54, 17.52], [0.84, 1.3, 17.52], [2.42, 2.42, 18.38], [0.0, 0.0, 18.38], [3.55, 0.83, 19.25], [1.3, 4.01, 19.25], [1.29, 1.59, 20.14], [3.56, 3.26, 20.13], [2.42, 4.85, 21.0], [4.84, 2.42, 21.01], [0.85, 3.71, 21.88], [3.99, 1.13, 21.88], [1.55, 1.16, 22.72], [3.29, 3.69, 22.72], [4.84, 4.85, 23.62], [2.42, 2.42, 23.59], [1.31, 3.39, 24.56], [3.53, 1.46, 24.56], [1.22, 3.64, 43.4], [2.42, 0.01, 42.38], [3.64, 3.65, 41.36], [1.21, 3.65, 40.69], [2.41, 2.43, 39.66], [3.63, 3.63, 38.6], [1.21, 3.63, 38.03], [2.42, 0.0, 36.97], [3.63, 3.64, 35.89], [1.21, 3.64, 35.38], [2.42, 2.42, 34.3], [3.63, 3.63, 33.22], [1.21, 3.63, 32.71], [2.42, 0.0, 31.63], [3.62, 3.63, 30.55], [1.2, 3.64, 30.03], [2.42, 2.43, 28.96], [3.63, 3.65, 27.89], [1.23, 3.6, 27.34], [2.42, 4.85, 26.3], [3.86, 3.91, 25.28], [3.64, 1.22, 43.4], [4.85, 2.44, 42.38], [1.21, 1.22, 41.36], [3.64, 1.22, 40.69], [4.84, 0.0, 39.66], [1.21, 1.21, 38.6], [3.63, 1.21, 38.03], [4.84, 2.43, 36.97], [1.21, 1.21, 35.89], [3.63, 1.21, 35.38], [4.84, 0.0, 34.3], [1.21, 1.21, 33.22], [3.63, 1.21, 32.71], [4.84, 2.43, 31.63], [1.21, 1.22, 30.55], [3.63, 1.21, 30.03], [4.84, 0.0, 28.95], [1.2, 1.2, 27.89], [3.61, 1.25, 27.34], [4.84, 2.42, 26.24], [0.98, 0.94, 25.28]], "largest_force_eV_per_A": 0.017}, "notes_on_the_results": {"warnings": ["In the slab of ZrO₂, the elements' potentials have shifted from the bulk's by amounts that differ by 0.63 eV, and their mean places its edges."]}, "run_times": ["structure search with the learned potential PET-MAD and D3 (84 atoms): 218 s on 16 vCPUs (AMD EPYC).", "r²SCAN+rVV10 potentials and edges of a bulk crystal in our DFT code, 2 runs (6 to 12 atoms): 4 to 6 s each on 16 vCPUs (AMD EPYC).", "HSE06 band edges of a bulk crystal in our DFT code, 2 runs (6 to 12 atoms): 6 to 11 s each on 16 vCPUs (AMD EPYC).", "r²SCAN+rVV10 relaxation of a slab in our DFT code, 3 runs (42 to 84 atoms): 32 to 205 s each on 16 vCPUs (AMD EPYC).", "r²SCAN+rVV10 single point of a slab in our DFT code, 3 runs (42 to 84 atoms): 22 to 102 s each on 16 vCPUs (AMD EPYC)."]}